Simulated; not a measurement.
{"material": "amorphous Si₄₁Al₃₆Y₂₃ oxynitride with 39% N", "family": "silicate, aluminate and oxynitride glasses", "design": {"Al": 36, "Mg": 0, "Sr": 0, "La": 0, "Y": 23, "Sc": 0, "Ta": 0, "Ti": 0, "nitrogen": 39}, "nominal_atomic_percent": {"Si": 16.89, "Al": 14.83, "Y": 9.48, "O": 35.86, "N": 22.93}, "method": "One small cell of this glass, which a learned potential quenched from the melt. r²SCAN in the DFT code relaxed the atoms without spin, in a cell whose volume the potential had set, and HSE06 was run on the result. A gap lies between a cell's highest filled and lowest empty levels at Γ, so tail and defect states count. The formation energy is from the elements' crystals and O₂ and N₂ molecules, with no correction. The quench is many orders of magnitude faster than any real melt's, and the glass has no hydrogen or pores, so a deposited film may be denser or lighter. This composition may crystallise, unmix or lose nitrogen when it is really melted.", "check_against_measurements": "None of these values has been checked against measurements.", "atoms_in_the_cell": {"Al": 12, "N": 19, "O": 28, "Si": 14, "Y": 7}, "shows_crystalline_order": false, "formation_energy_ev_per_atom": -2.384, "r2scan_gap_ev": 3.197, "hse06_gap_ev": 4.082, "relaxation": {"converged": true, "steps": 9, "energy_change_ev": -0.129, "largest_force_left_ev_per_angstrom": 0.041}, "structure_from_the_learned_potential": {"cubic_cell_side_angstrom": 9.946, "positions_angstrom": {"Al": [[4.463, 5.476, 2.814], [0.71, 0.436, 2.349], [3.329, 4.329, 6.011], [9.478, 9.712, 7.694], [5.087, 0.202, 0.922], [9.277, 7.06, 5.77], [5.016, 2.597, 9.125], [1.421, 1.93, 7.398], [4.368, 8.121, 9.605], [2.379, 1.605, 0.126], [9.11, 1.78, 9.819], [9.438, 5.004, 0.506]], "N": [[2.561, 7.345, 9.907], [4.24, 8.643, 1.745], [9.401, 5.223, 2.415], [3.783, 5.795, 7.121], [5.447, 2.021, 0.871], [8.852, 1.012, 1.616], [2.854, 6.491, 2.702], [9.91, 3.211, 4.714], [6.428, 2.488, 3.346], [7.986, 6.423, 4.514], [5.909, 4.795, 1.755], [5.872, 4.209, 8.734], [1.779, 3.643, 6.965], [6.589, 6.076, 6.832], [5.21, 6.491, 9.442], [2.075, 5.042, 4.81], [3.502, 0.224, 9.645], [4.261, 8.59, 7.562], [0.472, 7.23, 4.313]], "O": [[1.182, 4.231, 0.676], [3.267, 2.958, 9.286], [0.323, 6.116, 9.171], [6.466, 9.883, 2.409], [8.294, 0.97, 4.314], [7.82, 5.836, 9.929], [8.808, 3.476, 9.523], [9.649, 5.375, 6.437], [1.675, 7.52, 7.397], [1.428, 8.842, 1.958], [7.134, 3.137, 5.861], [8.646, 7.901, 2.235], [6.013, 9.139, 9.646], [6.089, 8.196, 5.244], [8.262, 0.61, 8.675], [0.109, 8.757, 9.108], [4.527, 3.24, 5.43], [0.9, 0.729, 4.058], [1.768, 1.732, 1.749], [8.716, 8.478, 6.71], [3.899, 3.713, 2.702], [5.162, 1.282, 7.881], [2.635, 0.775, 7.027], [5.633, 0.797, 5.305], [5.315, 5.865, 4.298], [3.073, 7.667, 5.178], [0.838, 1.568, 9.063], [9.934, 1.133, 6.533]], "Si": [[6.264, 5.348, 0.187], [1.152, 7.515, 8.995], [5.332, 5.724, 7.908], [3.809, 0.274, 7.99], [0.789, 4.323, 5.742], [5.375, 3.159, 2.084], [3.235, 7.444, 6.822], [9.164, 6.747, 3.205], [7.554, 1.098, 2.823], [6.447, 6.607, 5.226], [9.745, 1.518, 4.895], [2.701, 7.887, 1.622], [5.867, 2.396, 5.102], [2.05, 6.672, 4.222]], "Y": [[4.797, 9.156, 3.902], [7.911, 4.325, 7.615], [8.014, 8.805, 0.51], [1.551, 3.811, 2.711], [2.334, 4.914, 8.991], [7.955, 4.22, 3.846], [6.464, 9.456, 7.087]]}}, "structure_relaxed_by_dft": {"cubic_cell_side_angstrom": 9.946, "positions_angstrom": {"Al": [[4.471, 5.462, 2.819], [0.731, 0.436, 2.376], [3.315, 4.341, 6.011], [9.488, 9.728, 7.707], [5.084, 0.196, 0.917], [9.275, 7.09, 5.739], [5.034, 2.592, 9.102], [1.43, 1.962, 7.429], [4.36, 8.129, 9.58], [2.388, 1.577, 0.141], [9.113, 1.801, 9.824], [9.442, 5.003, 0.489]], "N": [[2.563, 7.356, 9.916], [4.243, 8.658, 1.782], [9.415, 5.215, 2.4], [3.784, 5.799, 7.114], [5.44, 2.014, 0.851], [8.867, 1.055, 1.647], [2.86, 6.493, 2.69], [9.911, 3.218, 4.718], [6.399, 2.489, 3.356], [7.987, 6.43, 4.49], [5.915, 4.778, 1.738], [5.874, 4.205, 8.712], [1.75, 3.678, 6.988], [6.595, 6.089, 6.84], [5.179, 6.472, 9.445], [2.063, 5.06, 4.819], [3.494, 0.185, 9.652], [4.256, 8.592, 7.554], [0.474, 7.249, 4.284]], "O": [[1.165, 4.175, 0.665], [3.279, 2.915, 9.272], [0.356, 6.102, 9.174], [6.488, 9.887, 2.424], [8.305, 0.981, 4.325], [7.818, 5.823, 9.912], [8.786, 3.48, 9.5], [9.63, 5.411, 6.407], [1.674, 7.529, 7.395], [1.434, 8.849, 1.964], [7.121, 3.137, 5.865], [8.654, 7.87, 2.19], [6.011, 9.11, 9.646], [6.06, 8.172, 5.245], [8.26, 0.618, 8.684], [0.11, 8.753, 9.101], [4.507, 3.209, 5.48], [0.905, 0.719, 4.087], [1.798, 1.716, 1.77], [8.707, 8.512, 6.697], [3.9, 3.709, 2.703], [5.165, 1.246, 7.889], [2.63, 0.8, 7.038], [5.64, 0.796, 5.308], [5.342, 5.809, 4.303], [3.065, 7.679, 5.168], [0.84, 1.546, 9.081], [9.945, 1.156, 6.553]], "Si": [[6.266, 5.337, 0.171], [1.155, 7.511, 8.992], [5.324, 5.72, 7.9], [3.794, 0.272, 8.0], [0.776, 4.35, 5.746], [5.368, 3.147, 2.07], [3.232, 7.437, 6.81], [9.177, 6.738, 3.178], [7.548, 1.114, 2.85], [6.455, 6.588, 5.221], [9.751, 1.524, 4.911], [2.703, 7.899, 1.622], [5.859, 2.403, 5.117], [2.051, 6.672, 4.204]], "Y": [[4.766, 9.162, 3.916], [7.906, 4.334, 7.594], [8.013, 8.858, 0.536], [1.543, 3.811, 2.705], [2.399, 4.915, 9.067], [7.945, 4.244, 3.784], [6.453, 9.434, 7.072]]}}, "run_times": ["a learned potential's quench at 7 K/ps in LAMMPS, 4 melts to a run, 4 runs (398 atoms): 4,064 to 5,175 s each on 4 vCPUs (AMD EPYC).", "a learned potential's quench of 6 small cells in LAMMPS (80 atoms): 308 s on 4 vCPUs (AMD EPYC).", "r²SCAN relaxation, 6 runs (78 to 80 atoms): 30 to 66 s each on 16 vCPUs (Intel Xeon).", "r²SCAN single point, 6 runs (78 to 80 atoms): 6 to 21 s each on 16 vCPUs (AMD EPYC, Intel Xeon).", "HSE06 single point, 6 runs (78 to 80 atoms): 20 to 33 s each on 16 vCPUs (Intel Xeon)."]}